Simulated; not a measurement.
{"formula": "Ca5MoN5", "space_group": "Pbcm", "property": "Bader charges", "method": {"name": "r²SCAN, with Bader's analysis of the density", "program": "our DFT code", "known_error": "In our tests on over 100 crystals, our DFT code's and VASP's mean charges of an element differed by 0.01 e in the median, and by about 0.3 e at most, in perchlorates, where our DFT code's match a calculation with all the electrons."}, "notes": ["Sites are numbered by element in the order of the structure's list, and are given only where an element's atoms differ by 0.05 e or more.", "A Bader charge is not an oxidation state: in a salt it's usually smaller, and in an alloy it also counts how the atoms share the space.", "Our own script averages the atoms' charges, and gives any maximum of the density on a bond between two like atoms of a non-metal or metalloid to those atoms.", "Electrons between the atoms, as in an electride, count as an atom's unless the density has a maximum there.", "The remaining notes are on the crystal's structure and ground state.", "r²SCAN can give a metal moments that are too large, or that the real one lacks, and can choose the wrong order."], "caution": "The crystal's structure or ground state is in some doubt; see the notes after the results.", "values": {"mean_charges_e": {"Ca": 1.4, "Mo": 2.04, "N": -1.75}, "charges_of_unlike_sites_e": {"Ca1": 1.34, "Ca2": 1.44, "Ca3": 1.38, "Ca4": 1.43, "N1": -1.67, "N2": -2.07, "N3": -1.62, "N4": -1.7}, "mean_basin_volumes_Å3": {"Ca": 13.5, "Mo": 12.4, "N": 18.1}, "electrons_outside_the_atoms_per_formula_unit": 0.3}, "structure": {"cell": {"a": 6.061, "b": 17.007, "c": 6.802}, "sites": [["Ca", "4c", 0.0259, 0.25, 0], ["Ca", "4d", 0.1909, 0.0856, 0.25], ["Ca", "4d", 0.4756, 0.7371, 0.25], ["Ca", "8e", 0.2739, 0.5754, 0.0063], ["Mo", "4d", 0.2888, 0.408, 0.25], ["N", "4d", -0.0267, 0.9651, 0.25], ["N", "4d", 0.1394, 0.6664, 0.25], ["N", "4d", 0.4999, 0.4873, 0.25], ["N", "8e", 0.3496, 0.1547, 0.5261]], "relaxed_in": "r²SCAN", "starting_structure": "a guess, made by putting other elements into another crystal's structure, and relaxing or resizing it with learned potentials"}, "ground_state": {"method": "r²SCAN", "program": "our DFT code", "energy_above_hull_meV_per_atom": 9, "magnetic_order": "ferromagnetic", "kind_of_order_is_decided_in_this_method": false}, "notes_on_the_results": {"notes": ["The density has maxima away from the nuclei, whose 0.30 electrons per formula unit belong to no atom.", "The basins leave out 3% of the cell, where the density is under 0.001 electrons per bohr³ or belongs to no atom.", "The remaining notes are on the crystal's structure and ground state.", "The magnetic order is undecided, since a rougher run with opposed spins, which are slight within the atomic spheres, ended near or below parallel spins and wasn't followed up.", "The ground state's bands, in r²SCAN, touch or overlap only slightly, and that functional can close a real gap."]}, "run_times": {"this_property": ["Our DFT code, r²SCAN single point with Bader charges (44 atoms, 120 k-points, spin-polarised): 2.5 min on 16 vCPUs (AMD EPYC)."]}}